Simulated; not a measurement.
{"material": "Pbcn Mo₂C(010) on R3m InGaZnO₄(11-20)", "family": "metals on semiconductors and insulators", "design": {"substrate": "InGaZnO4", "film": "Mo2C", "fit": 1}, "method": "One abrupt interface between two stoichiometric slabs in vacuum, at 0 K, with the film strained to the substrate. Indices are on the axes of each space group's standard setting. Each crystal was relaxed beforehand in r²SCAN+rVV10 in VASP. The learned potential PET-MAD ranked its faces and endings, and with D3 chose the arrangement, and but for magnetic metals and some other magnets set the film's thinning and inner displacements and each slab's far face, which DFT holds as they are. r²SCAN+rVV10 in our DFT code (PAW, 480 eV, dipole correction) relaxed up to 6 Å on each side of the interface, and the same atoms of each slab alone, for up to three pairs of endings. The values are those of the pair with the highest work of separation less the cost of its two cuts, which is the potential's less what the bare slabs gain in DFT. Band edges are those of the unstrained bulk crystals in HSE06, plus any spin–orbit shift from r²SCAN in VASP, lined up by the atoms' potentials in each slab's middle, and followed to the interface along any field there.", "check_against_measurements": {"summary": "The barriers were compared with published measurements on 249 pairs, whatever face was measured and with a pair's two barriers related by its measured gap, and were 0.45 eV off for electrons and 0.53 for holes (root mean square), with the largest misses on wide gaps. Their differences between two substrates under one metal beat predicting none, though for electrons only narrowly without the gaps of over 5 eV, but those between two metals on one substrate didn't: they were 0.44 eV off against 0.38, though 70% of those measured at 0.2 eV or more had the right sign. The works were compared with those of 62 pairs, mostly from liquid drops on ceramics or glass and then raised by 28% (the median by which the solid metals' calculated surface energies exceed their liquids' measured surface tensions), and were 0.76 J/m² too high on average, most of all on nitrides, SiC and diamond, and their differences were worse than predicting none (1.04 against 0.54 J/m²). The dipole is unchecked. Where two metals' barriers were calculated to differ by 0.65 eV or more, the measured difference was typically a third of that, so a ranking of metals is the calculation's, and may not hold in real contacts. The 25 electron barriers that were calculated at 0.6 eV or less, with 1.5 eV or more for holes, were 0.5 eV too low on average. About a fifth of the library was added after this comparison: most of its magnets, ordered alloys and semimetals, every crystal of over 24 atoms, and those with Pr, Nd or a noble gas. Eleven electron barriers with those metals, seven of them Cr's, were then 0.77 eV off, or 0.43 without Cr on BN, which was 2.2 eV too low. Three more were stopped unfinished.", "properties": {"electron barrier": {"bar": "missed, with an error in a change of substrate of 0.63 eV, against a bar of 0.40 and 1.31 for predicting no change", "least_change_taken_as_resolved": "0.65 eV"}, "hole barrier": {"bar": "missed, with an error in a change of substrate of 0.80 eV, against a bar of 0.40 and 1.71 for predicting no change", "least_change_taken_as_resolved": "0.8 eV"}}, "failed": {"a barrier's change between two metals on one substrate": "an error of 0.44 eV, against a bar of 0.40 and 0.38 for predicting no change", "work of separation": "an error in a change of 1.04 J/m², against a bar of 0.45 and 0.54 for predicting no change"}}, "known_limit": "Against measurements of liquid metals on crystals with a gap, this method's works of separation did worse than predicting no change. They are those of ideal, clean faces, and can be many times the measured ones, above all on diamond, SiC and nitrides. Our DFT code often warns that a k-mesh, which is shifted off Γ, lacks the crystal's symmetry. For 107 bulk crystals with that warning, the HSE06 gaps were within 0.1 eV of VASP's. Its effect on the slabs is untested.", "warnings": ["InGaZnO₄ is a small ordered cell, which stands for a crystal whose mixed atoms are usually disordered. Its gap and band edges may differ from a random one's by a few tenths of an eV.", "Nothing tests how far the two crystals would react in time, or whether this interface could be grown. Other faces, endings or oxygen contents can give very different values."], "caution": "Some of these results are doubtful; see the notes after them.", "substrate": {"formula": "InGaZnO4", "space_group": "R3m", "lattice_lengths_A": [3.31, 3.31, 25.721], "face": "(11-20)", "cells_in_the_ending": 1, "outer_planes_before_relaxing": "InGaZnO₄, InGaZnO₄ at 1.7 Å", "on_the_relaxed_bare_face": "each element's outermost atom lies at a depth of 0.0 Å for O, 0.3 Å for In, 0.3 Å for Ga and 0.4 Å for Zn", "hse06_gap_eV": 2.99, "r2scan_rvv10_gap_without_spin_orbit_coupling_eV": 1.71, "spin_orbit_coupling_included": true, "bare_ionisation_energy_eV": 7.15, "bare_electron_affinity_eV": 4.16}, "film": {"formula": "Mo2C", "space_group": "Pbcn", "lattice_lengths_A": [4.721, 6.046, 5.207], "face": "(010)", "cells_in_the_ending": 1, "outer_planes_before_relaxing": "Mo₂C, Mo₂C at 1.5 Å", "on_the_relaxed_bare_face": "each element's outermost atom lies at a depth of 0.0 Å for C and 0.2 Å for Mo", "note": "The lattice lengths are the unstrained crystal's, and the bare levels the strained film's.", "bare_work_function_eV": 4.42}, "fit": "4 cells of Mo₂C(010) on 2 of InGaZnO₄(11-20), with [100] along [2-201], in 98.3 Å² and 250 atoms; the film is strained by +0.6% and −0.6% in the plane and +0.1% along its normal", "values": {"electron_barrier_eV": -0.19, "hole_barrier_eV": 3.17, "work_of_separation_J_per_m2": 2.49, "shortest_distance_across_A": 2.06, "interface_dipole_eV": 0.45}, "standard_errors": {"work_of_separation_J_per_m2": 0.09, "electron_barrier_eV": 0.22, "hole_barrier_eV": 0.22, "interface_dipole_eV": 0.29, "shortest_distance_across_A": 0.04}, "definitions": {"electron_barrier_eV": "The substrate's conduction edge less the Fermi level.", "hole_barrier_eV": "The Fermi level less the substrate's valence edge.", "work_of_separation_J_per_m2": "The energy to part the interface into two relaxed slabs, with the film still strained.", "shortest_distance_across_A": "The shortest distance between an atom of the substrate and one of the film.", "interface_dipole_eV": "How far joining raises the film's levels against the substrate's, from where a common vacuum level puts them.", "standard_errors": "Rough allowances for tied endings, a field in a slab, charge in r²SCAN's bands or a semimetal's gap on the k-mesh. They aren't statistical, and leave out the method's own error."}, "search": ["the learned potential PET-MAD, with D3's dispersion, relaxed 32 placings of 2 pairs of endings, and has a work of separation of 2.41 J/m² for this one", "InGaZnO₄ ends, before relaxing and in one cell of its face, in InGaZnO₄, InGaZnO₄ at 1.7 Å", "Mo₂C ends, before relaxing and in one cell of its face, in Mo₂C, Mo₂C at 1.5 Å"], "other_endings": ["in the same DFT with Mo₂C ending in another arrangement of the same planes, which ranks 0.16 J/m² behind: electron barrier 0.01 eV, hole barrier 2.98 eV, dipole +0.03 eV and work of separation 2.31 J/m², with a bare work function of 4.20 eV for Mo₂C and Mo–O nearest across (its joined cell's furthest atom, of O, moved 0.99 Å; less sure, for charge in r²SCAN's own bands)", "another pair of endings ties with the first, in this ranking or in the potential's alone, so its values could have come first"], "bonding": "shortest distance across 2.06 Å (Mo–O, the film's atom first); contacts within 1.17 times their covalent radii and 0.7 Å of both atoms' shortest: Mo–O 13.2 per nm² at 2.06–2.49 Å, C–Zn 1.0 per nm² at 2.10 Å, C–In 1.0 per nm² at 2.18 Å, Mo–Ga 4.1 per nm² at 2.51–2.69 Å, Mo–Zn 3.1 per nm² at 2.52–2.77 Å, Mo–In 2.0 per nm² at 2.73–2.77 Å", "structure": {"cell_A": [[-3.822, 8.574, 0.0], [-11.466, 0.0, 0.0], [0.0, 0.0, 43.2]], "symbols": "Zn In Ga O O O O Zn In Ga O O O O Zn In Ga O O O O Zn In Ga O O O O Zn In Ga O O O O Zn In Ga O O O O Zn In Ga O O O O Zn In Ga O O O O Zn In Ga O O O O Zn In Ga O O O O Zn In Ga O O O O Zn In Ga O O O O Zn In Ga O O O O Zn In Ga O O O O Zn In Ga O O O O Zn In Ga O O O O Zn In Ga O O O O Zn In Ga O O O O Zn In Ga O O O O Zn In Ga O O O O Zn In Ga O O O O Zn In Ga O O O O Mo Mo C C Mo Mo Mo Mo C C Mo Mo Mo Mo C C Mo Mo Mo Mo C C Mo Mo Mo Mo C C Mo Mo Mo Mo C C Mo Mo Mo Mo C C Mo Mo Mo Mo C C Mo Mo Mo Mo C C Mo Mo Mo Mo C C Mo Mo Mo Mo C C Mo Mo Mo Mo C C Mo Mo Mo Mo C C Mo Mo Mo Mo C C Mo Mo Mo Mo C C Mo Mo Mo Mo C C Mo Mo", "substrate_atoms": 154, "positions_from_the_learned_potential_A": [[-11.1, 0.28, 7.42], [-3.8, 3.44, 7.31], [-13.57, 6.02, 7.33], [-3.95, 5.73, 7.2], [-13.36, 7.83, 7.09], [-13.31, 4.18, 7.06], [-11.15, 2.14, 7.17], [-6.64, 8.57, 8.71], [-12.4, 3.05, 8.73], [-10.54, 6.09, 8.81], [-12.43, 6.1, 8.87], [-10.44, 8.07, 8.69], [-4.85, 4.14, 9.04], [-2.82, 2.0, 8.73], [-15.27, 8.55, 10.48], [-3.82, 2.96, 10.48], [-13.38, 6.05, 10.49], [-3.82, 6.18, 10.46], [-13.33, 8.07, 10.42], [-1.95, 4.1, 10.45], [-11.49, 1.94, 10.46], [-2.87, 0.01, 12.11], [-12.42, 3.03, 12.11], [-10.51, 6.06, 12.11], [-12.42, 6.07, 12.11], [-10.51, 8.02, 12.11], [-4.78, 4.11, 12.11], [-2.87, 1.97, 12.11], [-11.47, 0.01, 13.77], [-3.82, 3.03, 13.77], [-13.38, 6.06, 13.77], [-3.82, 6.07, 13.77], [-13.38, 8.02, 13.77], [-1.91, 4.11, 13.77], [-11.47, 1.97, 13.77], [-2.87, 0.01, 15.42], [-12.42, 3.03, 15.42], [-10.51, 6.06, 15.42], [-12.42, 6.07, 15.42], [-10.51, 8.02, 15.42], [-4.78, 4.11, 15.42], [-2.87, 1.97, 15.42], [-11.47, 0.01, 17.08], [-3.82, 3.03, 17.08], [-13.38, 6.06, 17.08], [-3.82, 6.07, 17.08], [-13.38, 8.02, 17.08], [-1.91, 4.11, 17.08], [-11.47, 1.97, 17.08], [-2.87, 0.01, 18.73], [-12.42, 3.03, 18.73], [-10.51, 6.06, 18.73], [-12.42, 6.07, 18.73], [-10.51, 8.02, 18.73], [-4.78, 4.11, 18.73], [-2.87, 1.97, 18.73], [-3.84, 8.57, 20.37], [-3.81, 3.05, 20.36], [-13.38, 6.03, 20.35], [-3.82, 6.01, 20.38], [-13.42, 8.03, 20.36], [-1.9, 4.08, 20.45], [-11.47, 1.95, 20.46], [-2.66, 0.11, 21.85], [-12.35, 3.03, 22.14], [-10.44, 6.17, 21.94], [-12.31, 6.07, 21.9], [-10.63, 8.12, 21.93], [-4.81, 4.0, 22.09], [-2.78, 2.02, 22.08], [-3.89, 7.82, 23.87], [-3.77, 3.01, 23.75], [-13.01, 6.18, 23.58], [-3.39, 5.86, 23.38], [-13.29, 8.1, 23.56], [-12.66, 4.35, 24.07], [-11.64, 2.0, 24.04], [-5.37, 0.28, 7.42], [-9.53, 3.44, 7.31], [-7.84, 6.02, 7.33], [-9.68, 5.73, 7.2], [-7.63, 7.83, 7.09], [-7.58, 4.18, 7.06], [-5.42, 2.14, 7.17], [-12.37, 8.57, 8.71], [-6.66, 3.05, 8.73], [-4.81, 6.09, 8.81], [-6.7, 6.1, 8.87], [-4.71, 8.07, 8.69], [-10.59, 4.14, 9.04], [-8.55, 2.0, 8.73], [-9.53, 8.55, 10.48], [-9.55, 2.96, 10.48], [-7.65, 6.05, 10.49], [-9.55, 6.18, 10.46], [-7.6, 8.07, 10.42], [-7.68, 4.1, 10.45], [-5.75, 1.94, 10.46], [-8.6, 0.01, 12.11], [-6.69, 3.03, 12.11], [-4.78, 6.06, 12.11], [-6.69, 6.07, 12.11], [-4.78, 8.02, 12.11], [-10.51, 4.11, 12.11], [-8.6, 1.97, 12.11], [-5.73, 0.01, 13.77], [-9.55, 3.03, 13.77], [-7.64, 6.06, 13.77], [-9.55, 6.07, 13.77], [-7.64, 8.02, 13.77], [-7.64, 4.11, 13.77], [-5.73, 1.97, 13.77], [-8.6, 0.01, 15.42], [-6.69, 3.03, 15.42], [-4.78, 6.06, 15.42], [-6.69, 6.07, 15.42], [-4.78, 8.02, 15.42], [-10.51, 4.11, 15.42], [-8.6, 1.97, 15.42], [-5.73, 0.01, 17.08], [-9.55, 3.03, 17.08], [-7.64, 6.06, 17.08], [-9.55, 6.07, 17.08], [-7.64, 8.02, 17.08], [-7.64, 4.11, 17.08], [-5.73, 1.97, 17.08], [-8.6, 0.01, 18.73], [-6.69, 3.03, 18.73], [-4.78, 6.06, 18.73], [-6.69, 6.07, 18.73], [-4.78, 8.02, 18.73], [-10.51, 4.11, 18.73], [-8.6, 1.97, 18.73], [-5.7, 0.04, 20.33], [-9.54, 3.05, 20.34], [-7.6, 6.05, 20.37], [-9.49, 6.12, 20.33], [-7.61, 8.07, 20.43], [-7.61, 4.11, 20.45], [-5.72, 1.99, 20.44], [-8.71, 0.21, 21.88], [-6.67, 3.0, 22.11], [-4.73, 5.92, 22.03], [-6.65, 6.14, 22.02], [-4.72, 7.94, 22.1], [-10.55, 4.15, 21.9], [-8.62, 2.16, 22.15], [-10.5, 8.55, 23.78], [-9.42, 3.71, 23.56], [-7.48, 6.56, 23.65], [-9.35, 5.95, 23.45], [-8.41, 8.3, 24.0], [-7.32, 4.12, 23.99], [-6.22, 1.84, 24.1], [-2.29, 2.2, 35.92], [-6.95, 8.28, 35.92], [-8.92, 8.46, 36.14], [-3.67, 3.09, 34.6], [-4.75, 1.29, 34.55], [-9.28, 7.04, 34.55], [-6.89, 8.1, 33.09], [-2.36, 2.38, 33.08], [-6.06, 2.02, 33.06], [-2.71, 0.95, 31.55], [-9.26, 6.99, 31.54], [-4.77, 1.34, 31.54], [-2.37, 2.42, 30.06], [-6.86, 8.07, 30.07], [-8.91, 8.45, 30.06], [-3.66, 3.09, 28.59], [-4.71, 1.25, 28.49], [-9.3, 7.04, 28.51], [-6.85, 8.08, 27.11], [-2.4, 2.39, 27.09], [-6.01, 1.97, 26.98], [-2.63, 0.89, 25.57], [-9.19, 7.09, 25.59], [-4.61, 1.17, 25.55], [-4.2, 6.49, 35.92], [-5.04, 3.99, 35.92], [-7.01, 4.17, 36.14], [-5.58, 7.38, 34.6], [-6.66, 5.58, 34.55], [-7.37, 2.75, 34.55], [-4.98, 3.82, 33.09], [-4.27, 6.67, 33.08], [-7.97, 6.31, 33.06], [-4.62, 5.24, 31.55], [-7.34, 2.71, 31.54], [-6.68, 5.63, 31.54], [-4.29, 6.69, 30.07], [-4.97, 3.77, 30.08], [-7.03, 4.15, 30.07], [-5.54, 7.36, 28.56], [-6.65, 5.58, 28.58], [-7.35, 2.75, 28.48], [-4.96, 3.79, 27.15], [-4.28, 6.71, 27.0], [-7.96, 6.28, 27.06], [-4.8, 5.21, 25.59], [-7.37, 2.72, 25.58], [-6.76, 5.29, 25.67], [-7.07, 0.06, 35.92], [-11.73, 6.13, 35.92], [-13.7, 6.31, 36.14], [-8.45, 0.95, 34.6], [-13.35, 7.72, 34.55], [-2.59, 4.9, 34.55], [-11.67, 5.96, 33.09], [-7.14, 0.24, 33.08], [-14.66, 8.45, 33.06], [-11.31, 7.38, 31.55], [-2.57, 4.85, 31.54], [-13.37, 7.77, 31.54], [-7.14, 0.27, 30.08], [-11.66, 5.93, 30.07], [-13.71, 6.3, 30.06], [-8.41, 0.94, 28.59], [-13.35, 7.73, 28.55], [-2.62, 4.93, 28.47], [-11.67, 6.01, 27.01], [-7.13, 0.19, 27.1], [-14.65, 8.48, 27.03], [-11.21, 7.41, 25.39], [-2.85, 4.87, 25.51], [-13.18, 7.9, 25.62], [-8.98, 4.35, 35.92], [-9.82, 1.85, 35.92], [-11.79, 2.03, 36.14], [-10.36, 5.24, 34.6], [-11.43, 3.44, 34.55], [-0.68, 0.61, 34.55], [-9.76, 1.67, 33.09], [-9.05, 4.52, 33.08], [-12.75, 4.17, 33.06], [-9.4, 3.09, 31.55], [-0.66, 0.56, 31.54], [-11.46, 3.49, 31.54], [-9.08, 4.54, 30.05], [-9.74, 1.65, 30.07], [-11.78, 2.05, 30.06], [-10.42, 5.27, 28.56], [-11.5, 3.46, 28.47], [-0.64, 0.61, 28.56], [-9.69, 1.68, 27.12], [-9.13, 4.5, 27.14], [-12.82, 4.26, 26.94], [-9.41, 3.07, 25.62], [-0.66, 0.89, 25.66], [-11.47, 3.4, 25.57]], "relaxed_positions_A": [[-11.1, 0.28, 7.42], [-3.8, 3.44, 7.31], [-13.57, 6.02, 7.33], [-3.95, 5.73, 7.2], [-13.36, 7.83, 7.09], [-13.31, 4.18, 7.06], [-11.15, 2.14, 7.17], [-6.64, 8.57, 8.71], [-12.4, 3.05, 8.73], [-10.54, 6.09, 8.81], [-12.43, 6.1, 8.87], [-10.44, 8.07, 8.69], [-4.85, 4.14, 9.04], [-2.82, 2.0, 8.73], [-15.27, 8.55, 10.48], [-3.82, 2.96, 10.48], [-13.38, 6.05, 10.49], [-3.82, 6.18, 10.46], [-13.33, 8.07, 10.42], [-1.95, 4.1, 10.45], [-11.49, 1.94, 10.46], [-2.87, 0.01, 12.11], [-12.42, 3.03, 12.11], [-10.51, 6.06, 12.11], [-12.42, 6.07, 12.11], [-10.51, 8.02, 12.11], [-4.78, 4.11, 12.11], [-2.87, 1.97, 12.11], [-11.47, 0.01, 13.77], [-3.82, 3.03, 13.77], [-13.38, 6.06, 13.77], [-3.82, 6.07, 13.77], [-13.38, 8.02, 13.77], [-1.91, 4.11, 13.77], [-11.47, 1.97, 13.77], [-2.87, 0.01, 15.42], [-12.42, 3.03, 15.42], [-10.51, 6.06, 15.42], [-12.42, 6.07, 15.42], [-10.51, 8.02, 15.42], [-4.78, 4.11, 15.42], [-2.87, 1.97, 15.42], [-11.47, 0.01, 17.08], [-3.82, 3.03, 17.08], [-13.38, 6.06, 17.08], [-3.82, 6.07, 17.08], [-13.38, 8.02, 17.08], [-1.91, 4.11, 17.08], [-11.47, 1.97, 17.08], [-2.87, 0.01, 18.73], [-12.42, 3.03, 18.73], [-10.51, 6.06, 18.73], [-12.42, 6.07, 18.73], [-10.51, 8.02, 18.73], [-4.78, 4.11, 18.73], [-2.87, 1.97, 18.73], [-3.83, 8.59, 20.37], [-3.8, 3.05, 20.39], [-13.39, 6.02, 20.36], [-3.83, 6.0, 20.36], [-13.42, 8.02, 20.35], [-1.9, 4.08, 20.44], [-11.46, 1.97, 20.44], [-2.66, 0.13, 21.86], [-12.36, 3.02, 22.16], [-10.43, 6.15, 21.94], [-12.29, 6.08, 21.88], [-10.61, 8.1, 21.93], [-4.81, 4.0, 22.1], [-2.79, 2.03, 22.08], [-3.84, 7.92, 23.78], [-3.78, 3.02, 23.8], [-12.98, 6.23, 23.57], [-3.37, 5.91, 23.33], [-13.24, 8.18, 23.58], [-12.62, 4.38, 24.07], [-11.72, 2.01, 24.07], [-5.37, 0.28, 7.42], [-9.53, 3.44, 7.31], [-7.84, 6.02, 7.33], [-9.68, 5.73, 7.2], [-7.63, 7.83, 7.09], [-7.58, 4.18, 7.06], [-5.42, 2.14, 7.17], [-12.37, 8.57, 8.71], [-6.66, 3.05, 8.73], [-4.81, 6.09, 8.81], [-6.7, 6.1, 8.87], [-4.71, 8.07, 8.69], [-10.59, 4.14, 9.04], [-8.55, 2.0, 8.73], [-9.53, 8.55, 10.48], [-9.55, 2.96, 10.48], [-7.65, 6.05, 10.49], [-9.55, 6.18, 10.46], [-7.6, 8.07, 10.42], [-7.68, 4.1, 10.45], [-5.75, 1.94, 10.46], [-8.6, 0.01, 12.11], [-6.69, 3.03, 12.11], [-4.78, 6.06, 12.11], [-6.69, 6.07, 12.11], [-4.78, 8.02, 12.11], [-10.51, 4.11, 12.11], [-8.6, 1.97, 12.11], [-5.73, 0.01, 13.77], [-9.55, 3.03, 13.77], [-7.64, 6.06, 13.77], [-9.55, 6.07, 13.77], [-7.64, 8.02, 13.77], [-7.64, 4.11, 13.77], [-5.73, 1.97, 13.77], [-8.6, 0.01, 15.42], [-6.69, 3.03, 15.42], [-4.78, 6.06, 15.42], [-6.69, 6.07, 15.42], [-4.78, 8.02, 15.42], [-10.51, 4.11, 15.42], [-8.6, 1.97, 15.42], [-5.73, 0.01, 17.08], [-9.55, 3.03, 17.08], [-7.64, 6.06, 17.08], [-9.55, 6.07, 17.08], [-7.64, 8.02, 17.08], [-7.64, 4.11, 17.08], [-5.73, 1.97, 17.08], [-8.6, 0.01, 18.73], [-6.69, 3.03, 18.73], [-4.78, 6.06, 18.73], [-6.69, 6.07, 18.73], [-4.78, 8.02, 18.73], [-10.51, 4.11, 18.73], [-8.6, 1.97, 18.73], [-5.7, 0.04, 20.35], [-9.54, 3.05, 20.35], [-7.6, 6.05, 20.38], [-9.48, 6.11, 20.32], [-7.61, 8.07, 20.42], [-7.61, 4.1, 20.44], [-5.72, 1.99, 20.43], [-8.69, 0.21, 21.87], [-6.65, 2.99, 22.14], [-4.73, 5.94, 22.04], [-6.65, 6.15, 22.0], [-4.72, 7.96, 22.04], [-10.55, 4.14, 21.91], [-8.61, 2.16, 22.13], [-10.58, 8.48, 23.81], [-9.39, 3.69, 23.57], [-7.47, 6.61, 23.67], [-9.33, 5.91, 23.45], [-8.49, 8.27, 24.03], [-7.28, 4.09, 24.05], [-6.34, 1.77, 24.12], [-2.31, 2.18, 35.98], [-6.97, 8.25, 35.98], [-8.94, 8.43, 36.21], [-3.68, 3.07, 34.67], [-4.76, 1.27, 34.61], [-9.3, 7.01, 34.61], [-6.91, 8.07, 33.15], [-2.38, 2.35, 33.14], [-6.07, 2.0, 33.13], [-2.73, 0.92, 31.61], [-9.27, 6.97, 31.6], [-4.79, 1.31, 31.61], [-2.39, 2.38, 30.12], [-6.88, 8.04, 30.12], [-8.93, 8.42, 30.12], [-3.69, 3.08, 28.63], [-4.76, 1.24, 28.56], [-9.31, 7.02, 28.55], [-6.87, 8.05, 27.16], [-2.42, 2.37, 27.14], [-6.03, 1.93, 27.01], [-2.67, 0.87, 25.58], [-9.28, 7.01, 25.61], [-4.65, 1.12, 25.57], [-4.22, 6.46, 35.98], [-5.06, 3.96, 35.98], [-7.03, 4.14, 36.21], [-5.6, 7.35, 34.67], [-6.67, 5.55, 34.61], [-7.38, 2.73, 34.61], [-5.0, 3.79, 33.15], [-4.29, 6.64, 33.14], [-7.99, 6.28, 33.13], [-4.64, 5.21, 31.61], [-7.36, 2.68, 31.6], [-6.7, 5.6, 31.61], [-4.3, 6.67, 30.13], [-4.98, 3.75, 30.12], [-7.04, 4.13, 30.13], [-5.58, 7.34, 28.63], [-6.69, 5.54, 28.58], [-7.36, 2.71, 28.55], [-4.99, 3.76, 27.16], [-4.3, 6.68, 27.08], [-7.96, 6.26, 27.06], [-4.73, 5.21, 25.6], [-7.38, 2.71, 25.63], [-6.69, 5.33, 25.69], [-7.08, 0.03, 35.98], [-11.75, 6.1, 35.98], [-13.72, 6.28, 36.21], [-8.46, 0.92, 34.67], [-13.36, 7.7, 34.61], [-2.61, 4.87, 34.61], [-11.68, 5.93, 33.15], [-7.16, 0.21, 33.14], [-14.67, 8.43, 33.13], [-11.33, 7.35, 31.61], [-2.58, 4.82, 31.6], [-13.39, 7.75, 31.61], [-7.17, 0.23, 30.13], [-11.67, 5.91, 30.11], [-13.72, 6.27, 30.13], [-8.44, 0.91, 28.64], [-13.37, 7.71, 28.59], [-2.61, 4.88, 28.55], [-11.72, 5.98, 27.1], [-7.14, 0.14, 27.15], [-14.7, 8.47, 27.05], [-11.28, 7.35, 25.43], [-2.77, 4.93, 25.54], [-13.29, 7.73, 25.67], [-9.0, 4.32, 35.98], [-9.83, 1.82, 35.98], [-11.8, 2.0, 36.21], [-10.37, 5.21, 34.67], [-11.45, 3.41, 34.61], [-0.7, 0.58, 34.61], [-9.77, 1.64, 33.15], [-9.07, 4.49, 33.14], [-12.76, 4.14, 33.13], [-9.42, 3.07, 31.61], [-0.67, 0.54, 31.6], [-11.48, 3.46, 31.61], [-9.09, 4.52, 30.11], [-9.76, 1.62, 30.12], [-11.8, 2.02, 30.12], [-10.42, 5.23, 28.62], [-11.48, 3.42, 28.51], [-0.67, 0.58, 28.6], [-9.71, 1.66, 27.18], [-9.14, 4.49, 27.17], [-12.82, 4.2, 26.98], [-9.44, 3.06, 25.65], [-0.72, 0.83, 25.69], [-11.48, 3.4, 25.58]], "largest_force_eV_per_A": 0.058}, "notes_on_the_results": {"warnings": ["The Fermi level has reached r²SCAN's own conduction band, whose carriers hold it back, so the barriers are less sure. The edges are read just behind the relaxed atoms.", "A negative barrier's size isn't reliable, since the edges were corrected after the charge had settled, and the k-mesh misses the band's extremum. It means that there is little or no barrier, and that the other is about the gap.", "The crystals have begun to react or mix, and the values include that. These atoms have lost at least half of their shortest bonds to their own crystal, and are bonded to the other: 1 In of InGaZnO₄ (from O to Mo) and 1 O of InGaZnO₄ (from Zn to Mo)."]}, "run_times": ["structure search with the learned potential PET-MAD and D3 (250 atoms): 890 s on 16 vCPUs (AMD EPYC).", "r²SCAN+rVV10 potentials and edges of a bulk crystal in our DFT code (7 atoms): 7 s on 16 vCPUs (AMD EPYC).", "HSE06 band edges of a bulk crystal in our DFT code (7 atoms): 10 s on 16 vCPUs (AMD EPYC).", "r²SCAN+rVV10 relaxation of a slab in our DFT code, 5 runs (96 to 250 atoms): 115 to 1,350 s each on 16 vCPUs (AMD EPYC, Intel Xeon).", "r²SCAN+rVV10 single point of a slab in our DFT code, 2 runs (250 atoms): 491 to 606 s each on 60 vCPUs (Intel Xeon).", "r²SCAN+rVV10 single point of a slab in our DFT code, 3 runs (96 to 154 atoms): 80 to 252 s each on 16 vCPUs (AMD EPYC)."]}